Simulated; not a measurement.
{"formula": "Rh5Cu5B2", "space_group": "F-43m", "property": "Bader charges", "method": {"name": "r²SCAN, with Bader's analysis of the density", "program": "our DFT code", "known_error": "In our tests on over 100 crystals, our DFT code's and VASP's mean charges of an element differed by 0.01 e in the median, and by about 0.3 e at most, in perchlorates, where our DFT code's match a calculation with all the electrons."}, "notes": ["Sites are numbered by element in the order of the structure's list, and are given only where an element's atoms differ by 0.05 e or more.", "A Bader charge is not an oxidation state: in a salt it's usually smaller, and in an alloy it also counts how the atoms share the space.", "Our own script averages the atoms' charges, and gives any maximum of the density on a bond between two like atoms of a non-metal or metalloid to those atoms.", "Electrons between the atoms, as in an electride, count as an atom's unless the density has a maximum there."], "structure": {"cell": {"a": 10.379}, "sites": [["Rh", "16e", 0.1544, 0.1544, 0.1544], ["Rh", "24f", 0.3093, 0, 0], ["Cu", "16e", 0.9163, 0.9163, 0.9163], ["Cu", "24g", 0.5729, 0.25, 0.25], ["B", "16e", 0.3587, 0.3587, 0.3587]], "relaxed_in": "r²SCAN", "starting_structure": "a guess, made by putting other elements into another crystal's structure, and relaxing or resizing it with learned potentials"}, "values": {"mean_charges_e": {"Rh": -0.2, "Cu": 0.15, "B": 0.12}, "charges_of_unlike_sites_e": {"Rh1": -0.23, "Rh2": -0.17, "Cu1": 0.05, "Cu2": 0.21}, "mean_basin_volumes_Å3": {"Rh": 14.5, "Cu": 10.9, "B": 6.4}}, "ground_state": {"method": "r²SCAN", "program": "our DFT code", "energy_above_hull_meV_per_atom": 1, "magnetic_order": "none"}, "run_times": {"this_property": ["Our DFT code, r²SCAN single point with Bader charges (24 atoms, 7×7×7 k-mesh): 2.6 min on 4 vCPUs (Intel Xeon)."]}}